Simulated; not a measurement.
{"formula": "CsCm(SeO4)2", "space_group": "P-3", "property": "magnetic ground state among collinear orders", "method": {"name": "r²SCAN", "program": "dft", "known_error": "On compounds of Ce, Yb and the actinides in our tests, it told rightly whether a magnet has a net moment or is an antiferromagnet in 29 of 41, and gave moments to 30 of 43 that have no magnetic order."}, "notes": ["The moments are spins alone, and a site's is that within a sphere whose radius is about 0.4 of its atom's shortest bond.", "The values with spin–orbit coupling rest on a further run, with no atom moved and the spins started along c. All the others leave it out.", "Nearly all the compounds of Cm from which the hull is built are copies of like elements' compounds, so a missing competing phase is likelier than usual.", "The gap in r²SCAN is typically 20 to 30% too narrow, by our tests.", "With spin–orbit coupling a gap in r²SCAN is usually too narrow, so it needn't be nearer the real one than the gap without.", "The nearest spins form triangles, whose three spins can't all be opposed. So a non-collinear order, which this search leaves out, may be lower."], "caution": "Some of these results are doubtful; see the notes after them.", "values": {"magnetic_order": "antiferromagnetic", "kind_of_order_is_decided_in_this_method": false, "net_moment_μB_per_formula_unit": 0.0, "site_moments_μB": {"Cm": [6.41, -6.41]}, "with_spin_orbit": {"sizes_of_spin_moments_μB": {"Cm": 6.23}}, "without_it_on_the_same_k_points": {"sizes_of_spin_moments_μB": {"Cm": 6.41}}, "list_of_orders": [{"order": "the ground state's order (spins opposed in 2/3 of the Cm–Cm pairs at 5.52 Å and none at 9.03 Å)", "energy_meV_per_magnetic_atom": -0.5}, {"order": "spins opposed in 2/3 of the Cm–Cm pairs at 5.52 Å and all at 9.03 Å", "energy_meV_per_magnetic_atom": -0.5}, {"order": "spins opposed in none of the Cm–Cm pairs at 5.52 Å and all at 9.03 Å", "energy_meV_per_magnetic_atom": 0.0}, {"order": "parallel spins", "energy_meV_per_magnetic_atom": 0}]}, "structure": {"cell": {"a": 5.518, "c": 9.03}, "sites": [["Cs", "1a", 0, 0, 0], ["Cm", "1b", 0, 0, 0.5], ["Se", "2d", "1/3", "2/3", 0.2752], ["O", "2d", "1/3", "2/3", 0.0962], ["O", "6g", 0.0809, 0.365, 0.3401]], "relaxed_in": "r²SCAN", "starting_structure": "a guess, made by putting other elements into another crystal's structure, with its cell estimated from like compounds, by learned potentials and a fit to DFT's volumes"}, "ground_state": {"method": "r²SCAN", "program": "dft", "energy_above_hull_meV_per_atom": 0}, "notes_on_the_results": {"notes": ["By their coarse meshes of k-points, the list's energies can be several meV off.", "The lowest orders that were compared lie within 1 meV per magnetic atom of each other, so in this method the crystal would order only below about 10 K, if at all, unless other pairs of spins couple more strongly.", "The magnetic order is undecided, since the lowest states are too close to rank with confidence. One of them has a net moment of 7.0 μB per formula unit, and the values are for another. Spins are opposed in 2/3 of the Cm–Cm pairs at 5.52 Å. The spins form alternating (100) layers, 4.8 Å apart.", "This is the lowest state found from four collinear starts. The list's distances and energies, per Cm, are from rougher runs with fewer k-points, on the structure relaxed from parallel spins. With the full k-points, and relaxed only where that promised a gain, this state lies 0.5 meV per Cm below parallel spins. Relaxing this order promised next to no gain, so its structure is the one to which the parallel start relaxed. The gap depends on the order: in r²SCAN and on the same k-points, another state, with a net moment of 7.0 μB per formula unit, has a gap that is 0.13 eV narrower."]}}